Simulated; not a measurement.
{"formula": "KCePo2", "space_group": "R-3m", "property": "relaxed structure and formation energy", "method": {"name": "r²SCAN+rVV10", "program": "our DFT code", "known_error": "On compounds with a large volume per atom in our tests, it missed measured formation enthalpies by 0.06 eV per atom and volumes by 1.7% on average."}, "notes": ["A learned potential took the relaxation's first steps, and DFT finished it. No distortion of lower symmetry was looked for, except any that an order of spins or orbitals brings, so the crystal may be unstable against one.", "The values with spin–orbit coupling rest on a further run, with no atom moved and the spins started along c. All the others leave it out. In our tests on six compounds, our DFT code and VASP differed by 0.01 eV per atom on average in the coupling's effect on the formation energy.", "The hull is built from a list of measured and predicted phases of these elements, in the same method. Most of those were relaxed by a learned potential and then loosely by DFT, which in a few left the potential's cell as it was.", "Without spin–orbit coupling, which lowers free atoms of Tl, Pb, Bi and Po, the cohesive energy is too high.", "The density takes Po's mass number as 209.", "The formation energy is relative to bcc K, fcc Ce and simple cubic Po.", "Our list of phases has no other structure of this formula, so none was compared.", "Nearly all the compounds of Po from which the hull is built are copies of like elements' compounds, so a missing competing phase is likelier than usual.", "r²SCAN leaves the 4f electron of trivalent Ce at the Fermi level, which can make an insulator a metal. A partly filled 4f shell has several states in r²SCAN, and a calculation can end in one that is up to 0.1 eV per atom above the lowest.", "Polonium has no stable isotope, so this crystal is radioactive.", "Its gap is called direct or indirect in the zone of the magnetic cell, which is twice as large as the crystal's primitive cell and folds its bands.", "r²SCAN+rVV10 can choose the wrong magnetic order, or give one to a crystal that really has none.", "The moment on Ce is the spin alone, without the orbital moment, which opposes the spin and is usually larger."], "caution": "Some of these results are doubtful; see the notes after them.", "structure": {"cell": {"a": 4.735, "c": 24.758}, "sites": [["K", "3a", 0, 0, 0], ["Ce", "3b", 0, 0, 0.5], ["Po", "6c", 0, 0, 0.2403]], "relaxed_in": "r²SCAN+rVV10", "before_relaxation": {"source": "a guess, made by putting other elements into another crystal's structure, with its cell estimated from like compounds, by learned potentials and a fit to DFT's volumes", "space_group": "R-3m", "cell": {"a": 4.762, "c": 25.158}, "sites": [["K", "3a", 0, 0, 0], ["Ce", "3b", 0, 0, 0.5], ["Po", "6c", 0, 0, 0.2391]]}}, "values": {"formation_energy_eV_per_atom": -1.403, "energy_above_hull_meV_per_atom": 0, "cohesive_energy_eV_per_atom": 3.94, "band_gap_eV": 1.02, "gap_is_direct": true, "least_direct_gap_eV": 1.02, "density_g_per_cm3": 6.19, "volume_Å3_per_atom": 40.07, "magnetic_order": "antiferromagnetic", "kind_of_order_is_decided_in_this_method": false, "net_moment_μB_per_formula_unit": 0.0, "formation_energy_with_spin_orbit_eV_per_atom": -1.308, "band_gap_with_spin_orbit_eV": 0.93, "dimensions_of_bonding": 3, "is_polar": false, "nearest_neighbours_Å": {"Ce–Po": 3.29, "K–Po": 3.58}, "neighbours": {"K": "6 Po at 3.58 Å [octahedron, angles 83 to 97°]", "Ce": "6 Po at 3.29 Å [octahedron]", "Po": "3 Ce at 3.29 Å and 3 K at 3.58 Å"}, "lowest_mixture_of_other_formulas": [{"formula": "Ce2Po3", "space_group": "I-42d", "share_of_atoms": 0.625, "formation_energy_eV_per_atom": -1.406, "structure_is_by_analogy": true}, {"formula": "K2Po", "space_group": "Pnma", "share_of_atoms": 0.375, "formation_energy_eV_per_atom": -1.07, "structure_is_by_analogy": true}], "energy_above_that_mixture_meV_per_atom": -123}, "notes_on_the_results": {"notes": ["The relaxed crystal is itself among the listed phases, one built by analogy with a form of KNdTe₂.", "The magnetic order is undecided, since the states that were compared may fill their orbitals differently.", "Spin–orbit coupling changes the gap by at most a third, and on average narrows the direct gaps by under a third of the least one, so the bands are taken not to be inverted by it.", "Beside the open 4f shell of trivalent Ce, the gap in r²SCAN+rVV10 usually opens at the 4f levels, and one of this size was typically a third of HSE06's in our tests."]}, "run_times": {"relaxation_and_ground_state": ["The learned potential PET-MAD, first guess at the structure, which DFT may not use (4 atoms): 13 s on 4 vCPUs (AMD EPYC).", "Our DFT code, r²SCAN+rVV10 single point, 5 runs: from 20 s (4 atoms, 242 k-points, light settings) to 57 s (8 atoms, 121 k-points, spin-polarised, light settings) on 4 vCPUs (Intel Xeon), summing to 3.2 min.", "Our DFT code, r²SCAN+rVV10 single point, 2 runs (8 atoms, 128 k-points, spin-polarised, light settings): 3.1 to 3.2 min each on 16 vCPUs (Intel Xeon).", "Our DFT code, r²SCAN+rVV10 relaxation, 5 runs (spin-polarised): from 1.8 min (4 atoms, 1,372 k-points, 2 steps) to 7.1 min (8 atoms, 128 k-points, 4 steps) on 16 vCPUs (Intel Xeon), summing to 20 min.", "Our DFT code, r²SCAN+rVV10 relaxation, with its SCF unconverged (8 atoms, 128 k-points, spin-polarised): 2.3 min on 16 vCPUs (Intel Xeon).", "Our DFT code, r²SCAN+rVV10 single point with band energies, 2 runs (8 atoms, 128 k-points, spin-polarised): 4.0 min (bands at 64 k-points) and 4.2 min (bands at 39 k-points) on 16 vCPUs (Intel Xeon).", "Our DFT code, r²SCAN+rVV10 single point with band energies (8 atoms, 25 k-points, bands at 10 k-points, spin-polarised): 5.9 min on 4 vCPUs (Intel Xeon).", "Our DFT code, r²SCAN+rVV10+SOC single point with band energies, 2 runs (8 atoms, 25 k-points): 2.9 min (bands at 10 k-points) and 13 min (with a search for the band edges over many further k-points) on 16 vCPUs (Intel Xeon).", "Together these used 15 vCPU-hours."]}}